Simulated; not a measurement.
{"series": "Competing phases: a (hkl) superlattice of perovskite SrTiO₃ and BaTiO₃, with 1 and 1 planes of cations in turn, stress-free", "what_changes": "the layers' plane", "about": "These values are gathered from the members' own records, and the series may have further members that aren't given here. A pair of members is compared in the methods that have both. The methods disagree on it if two put it in opposite orders, each by more than any stated margin, and it's otherwise too close to tell if one is within that margin. Signs are counted likewise. A percentage is null where the mean size is within the margin. Agreement between methods doesn't show that they're right.", "quantities": [{"quantity": "its energy over the compounds into which it could split, in meV per formula unit", "methods_and_checks": ["DFT in VASP at 0 K, in small ordered cells, from structures that the learned potential PET-MAD proposed. Each functional has its own relaxations, but for HSE06, which is on the r²SCAN+rVV10 structures. For such cells it has no check against measurements."], "members": [{"member": "(001)", "r²SCAN+rVV10": 11.5, "PBEsol": 9.4, "LDA": 10.4, "HSE06": 13.5}, {"member": "(110)", "r²SCAN+rVV10": 30.9, "PBEsol": 24.1, "LDA": 26.9, "HSE06": 31.4}, {"member": "(111)", "r²SCAN+rVV10": 47.8, "PBEsol": 37.6, "LDA": 42.2, "HSE06": 45.2}], "agreement": {"margin": 1.5, "all methods": {"on_each_member's_sign": {"agree": 3, "disagree": 0}, "on_each_pair's_order": {"agree": 3, "disagree": 0}}, "PBEsol against r²SCAN+rVV10": {"on_each_member's_sign": {"agree": 3, "disagree": 0}, "on_each_pair's_order": {"agree": 3, "disagree": 0}, "mean_difference": -6.37, "mean_absolute_difference_as_percent_of_the_mean_size": 21.2, "mean_absolute_difference_in_changes_between_members_as_percent_of_their_mean_size": 22.3}, "LDA against r²SCAN+rVV10": {"on_each_member's_sign": {"agree": 3, "disagree": 0}, "on_each_pair's_order": {"agree": 3, "disagree": 0}, "mean_difference": -3.57, "mean_absolute_difference_as_percent_of_the_mean_size": 11.9, "mean_absolute_difference_in_changes_between_members_as_percent_of_their_mean_size": 12.4}, "HSE06 against r²SCAN+rVV10": {"on_each_member's_sign": {"agree": 3, "disagree": 0}, "on_each_pair's_order": {"agree": 3, "disagree": 0}, "mean_difference": -0.0333, "mean_absolute_difference_as_percent_of_the_mean_size": 5.7, "mean_absolute_difference_in_changes_between_members_as_percent_of_their_mean_size": 12.7}}}]}